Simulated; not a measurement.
{"series": "Thermal ALD on Ni₂Al₃(10-11) from Ni(dmap)2", "what_changes": "the co-reactant", "about": "These values are gathered from the members' own records, and the series may have further members that aren't given here. A pair of members is compared in the methods that have both. The methods disagree on it if two put it in opposite orders, each by more than any stated margin, and it's otherwise too close to tell if one is within that margin. Signs are counted likewise. A percentage is null where the mean size is within the margin. Agreement between methods doesn't show that they're right.", "quantities": [{"quantity": "the lowest temperature at which the film grows, limited or not, in K", "methods_and_checks": ["Our own mean-field simulations of thermal ALD on one face of the film, every 25 °C from 50 to 650 °C, with rate constants from plane-wave DFT: rev-vdW-DF2's structures and vibrations, and each functional's single points. Doses are 10 Pa of the precursor for 2 s and 100 Pa of each co-reactant for 10 s. optB88-vdW is close kin to rev-vdW-DF2, and RPBE has no dispersion, which can give a molecule a false barrier to landing. The model has only the film's own surface and buries free carbon only where a quantity says so, so it can miss the decomposition that ends a real window. It assumes that by-products never return, so that an uphill cycle can run, that a dose of Si or B limits itself, and that just one layer of a compound film can react in a cycle, and mixes freely. It also assumes that H and a co-reactant's own species don't crowd the precursor's, though in DFT's layers they do. Many windows rest on that, so a note gives rev-vdW-DF2's value with shared crowding where it differs. Each cycle has its own list of steps, whose choice can change a carbon-bearing precursor's growth hundreds of times, and decide whether there is any. A full layer can jam, since a step's products need their whole size in it, which can give a false lack of growth. Growth can be very sensitive to those sizes: making one residue 7% smaller cut one cycle's a hundredfold, and giving fragments that differ only in H their own sizes, in place of one, moved some onsets by over 200 K, in several functionals alike. Growth counts as the film's where it's near its composition, the precursor doesn't go on depositing with its residues, and no one foreign solid stays favoured, with over one atom a nm² of its foreign elements on the face, through all the doses (in unlimited growth, the precursor's) of the last cycle, or of most of the last ones where they swing. One usually is after some dose, so a real film may be impure. Growth doesn't count as self-limited where a longer dose of the precursor, or of a co-reactant with Al or Zn, was found to raise the deposit steeply, to several layers. All four functionals put every checked deposition from a halide, a carbonyl or RuO4 too far uphill, by about half of its enthalpy's mean size, so a lack of growth, or etching, may be false even where they agree. This model missed our pass mark against published processes (70% of each outcome right, and temperatures within 50 K, better than guessing their median and 75% in order). So did an earlier version, whose cases guided its changes. It ran at its own doses, on flat faces, and is fitted to no case, but wasn't built blind to any. Growth counted, self-limited or not, at any temperature that the paper tried, unless one foreign solid stayed favoured. The figures are rev-vdW-DF2's. Its new cases are too few for a pass. Of 6 processes that grew the metal, it grew it in 3, but all of those are just old cases with one more dose. In 6 that grew an oxide or a nitride, it grew no metal, but nothing else either. For 7 precursors, its temperatures of decomposition were a mean 219 K from the published ones (42% of the absolute temperature; +162 K with its sign), or 120 K (23%; +40 K) if their carbon can become graphite, against 85 K for guessing their median. Many of the published ones are only upper bounds, and one is disputed. On the old cases, which are no test of the changes, it grew the metal in 19 of the 24 that did (RPBE in 4, and rev-vdW-DF2 in 2 if every adsorbate crowds every other), and wrongly in 3 of the 11 that didn't. It was off by 78 K (16%; +58 K) in 18 lowest reported temperatures of growth, against 47 K for guessing, and by 267 K (50%; +255 K) in 8 of decomposition, or 126 K (24%; +37 K) with graphite, against 86 K. Temperatures outside 50 to 650 °C count as those ends, and without graphite 9 of the 15 precursors didn't decompose below 650 °C. Most of the processes that grew the metal burn the ligands of Ru, Rh or Ir, and none confirms the model's growth from a chloride, or of a silicide or an aluminide. The model also missed our pass mark on published processes for Co, Cu, Ni, Pt, W and four nitrides, with no silicide or aluminide among them. They were listed beforehand, but the model was then changed after runs on closely related cycles, and a few weren't calculated. In rev-vdW-DF2 it grew the metal in 13 of 15 that did (7 if every adsorbate crowds every other, and 4 in RPBE), though two of those were only a Cu precursor's own decomposition. The count stayed at 13 until more of nitrogen's steps were added, which made it 14, but that came after these results had been seen, so the gain is no test. It grew the metal in just 2 of 12 more that had been set aside as poorer tests. It grew a conducting nitride in 2 of 10 that did, and only from 450 °C. Of 28 that gave an oxide, another nitride or nothing, it wrongly grew the conductor in 11 (4 with that crowding), and nothing in 14. With O₂ or O₃ as the only co-reactant, all 12 processes of Co, Cu, Ni and W really gave oxides, but it gave the metal in 7. It was off by a mean 122 K (23% of the absolute temperature; +89 K with its sign) in 11 lowest reported temperatures of growth, most of all on the nitrides, against 79 K for guessing their median. In 11 temperatures of decomposition, many only bounds and none on Cu or Ni, it was off by 264 K (51%; +264 K), or 135 K (26%; +84 K) with graphite, against 66 K. Those figures count as 650 °C the 2 that didn't grow below that, and the 7 that didn't decompose (1 with graphite)."], "members": [{"member": "Al(C2H5)3", "note": "None up to 923 K in rev-vdW-DF2, r²SCAN+rVV10, optB88-vdW and RPBE. The cycles already deposit from 423 K in rev-vdW-DF2 (solid C), 473 K in r²SCAN+rVV10 (solid Al2O3), 448 K in optB88-vdW (solid C) and 448 K in RPBE (solid Al2O3), and only the favouring of that solid keeps this from counting. How much of it would form wasn't calculated. Any metal from the precursor by itself grows at this compound face's rates, though it would soon cover the face, so such growth may be false. As the precursor lands, a ligand already lets go of much of its hold on the metal, so its binding includes that, and its first barriers aren't those of the whole molecule. Whether a search finds such a form is partly chance, and can make similar precursors' binding differ by over 2 eV. The precursor's carbon has no sink in the model's main runs, so any that stays shuts the face, and limits the growth by assumption. A lack of deposition by the precursor alone, or a window's upper end, is therefore no sign that it's stable. In the other limit, if its carbon can also become graphite with no barrier, which may be too easy, the precursor alone first goes on depositing at 225 °C in rev-vdW-DF2. Only bare C atoms and chains become graphite, so any other fragments can jam the face, and delay that by over 100 K. At 125 °C in RPBE, where no growth is given, Ni starts to deposit within 200 more cycles, though perhaps not as the pure film. A functional was run so long at one temperature at most, so growth may start late at others too. In rev-vdW-DF2 at 150 to 200 and 400 °C a dose converts or removes nearly all of the main solid in the one layer within reach, so with a deeper reach it might go on. Near or below the simulated amounts of O*, DFT's layers rebuild the face or react, so their saturation is unsure, and a real face may go on reacting."}, {"member": "Al(CH3)2Cl and then H2", "note": "None up to 923 K in rev-vdW-DF2, r²SCAN+rVV10, optB88-vdW and RPBE. The cycles already deposit from 548 K in rev-vdW-DF2 (solid C), 523 K in r²SCAN+rVV10 (solid C) and 548 K in optB88-vdW (solid C), and only the favouring of that solid keeps this from counting. How much of it would form wasn't calculated. Any metal from the precursor by itself grows at this compound face's rates, though it would soon cover the face, so such growth may be false. As the precursor lands, a ligand already lets go of much of its hold on the metal, so its binding includes that, and its first barriers aren't those of the whole molecule. Whether a search finds such a form is partly chance, and can make similar precursors' binding differ by over 2 eV. The precursor's carbon has no sink in the model's main runs, so any that stays shuts the face, and limits the growth by assumption. A lack of deposition by the precursor alone, or a window's upper end, is therefore no sign that it's stable. In the other limit, if its carbon can also become graphite with no barrier, which may be too easy, the precursor alone first goes on depositing at 225 °C in rev-vdW-DF2. Only bare C atoms and chains become graphite, so any other fragments can jam the face, and delay that by over 100 K. In rev-vdW-DF2 at 225 to 325 and 400 °C a dose converts or removes nearly all of the main solid in the one layer within reach, so with a deeper reach it might go on. Near or below the simulated amounts of O*, DFT's layers rebuild the face or react, so their saturation is unsure, and a real face may go on reacting."}, {"member": "Al(CH3)3", "note": "None up to 923 K in rev-vdW-DF2, r²SCAN+rVV10, optB88-vdW and RPBE. The cycles already deposit from 573 K in rev-vdW-DF2 (solid C), 473 K in r²SCAN+rVV10 (solid C) and 573 K in optB88-vdW (solid C), and only the favouring of that solid keeps this from counting. How much of it would form wasn't calculated. Any metal from the precursor by itself grows at this compound face's rates, though it would soon cover the face, so such growth may be false. As the precursor lands, a ligand already lets go of much of its hold on the metal, so its binding includes that, and its first barriers aren't those of the whole molecule. Whether a search finds such a form is partly chance, and can make similar precursors' binding differ by over 2 eV. The precursor's carbon has no sink in the model's main runs, so any that stays shuts the face, and limits the growth by assumption. A lack of deposition by the precursor alone, or a window's upper end, is therefore no sign that it's stable. In the other limit, if its carbon can also become graphite with no barrier, which may be too easy, the precursor alone first goes on depositing at 225 °C in rev-vdW-DF2. Only bare C atoms and chains become graphite, so any other fragments can jam the face, and delay that by over 100 K. At 100 °C in RPBE, where no growth is given, Ni starts to deposit within 200 more cycles, though perhaps not as the pure film. A functional was run so long at one temperature at most, so growth may start late at others too. At 225 °C in rev-vdW-DF2 the cycles don't settle, but swing, and their mean is given. Such swings need the model's uniform layer, and may not be real. Near or below the simulated amounts of C* and O*, DFT's layers rebuild the face or react, so their saturation is unsure, and a real face may go on reacting."}, {"member": "Al(CH3)3 and then H2", "note": "None up to 923 K in rev-vdW-DF2, r²SCAN+rVV10, optB88-vdW and RPBE. The cycles already deposit from 573 K in rev-vdW-DF2 (solid C), 473 K in r²SCAN+rVV10 (solid C) and 598 K in optB88-vdW (solid C), and only the favouring of that solid keeps this from counting. How much of it would form wasn't calculated. Any metal from the precursor by itself grows at this compound face's rates, though it would soon cover the face, so such growth may be false. As the precursor lands, a ligand already lets go of much of its hold on the metal, so its binding includes that, and its first barriers aren't those of the whole molecule. Whether a search finds such a form is partly chance, and can make similar precursors' binding differ by over 2 eV. The precursor's carbon has no sink in the model's main runs, so any that stays shuts the face, and limits the growth by assumption. A lack of deposition by the precursor alone, or a window's upper end, is therefore no sign that it's stable. In the other limit, if its carbon can also become graphite with no barrier, which may be too easy, the precursor alone first goes on depositing at 225 °C in rev-vdW-DF2. Only bare C atoms and chains become graphite, so any other fragments can jam the face, and delay that by over 100 K. Growth counts as self-limited at 275 to 350 °C in rev-vdW-DF2, though it's unlimited at a lower temperature. Only thresholds tell the two apart, so it may still rise in step with the dose. At 100 °C in RPBE the cycles don't settle, but swing, and their mean is given. Such swings need the model's uniform layer, and may not be real. In rev-vdW-DF2 at 275 to 350 and 400 °C a dose converts or removes nearly all of the main solid in the one layer within reach, so with a deeper reach it might go on. Near or below the simulated amounts of O*, DFT's layers rebuild the face or react, so their saturation is unsure, and a real face may go on reacting."}, {"member": "Al(CH3CH(CH2)CH3)3", "note": "None up to 923 K in rev-vdW-DF2, r²SCAN+rVV10, optB88-vdW and RPBE. The cycles already deposit from 498 K in rev-vdW-DF2 (solid C), 548 K in r²SCAN+rVV10 (solid C) and 498 K in optB88-vdW (solid C), and only the favouring of that solid keeps this from counting. How much of it would form wasn't calculated. Any metal from the precursor by itself grows at this compound face's rates, though it would soon cover the face, so such growth may be false. As the precursor lands, a ligand already lets go of much of its hold on the metal, so its binding includes that, and its first barriers aren't those of the whole molecule. Whether a search finds such a form is partly chance, and can make similar precursors' binding differ by over 2 eV. The precursor's carbon has no sink in the model's main runs, so any that stays shuts the face, and limits the growth by assumption. A lack of deposition by the precursor alone, or a window's upper end, is therefore no sign that it's stable. In the other limit, if its carbon can also become graphite with no barrier, which may be too easy, the precursor alone first goes on depositing at 225 °C in rev-vdW-DF2. Only bare C atoms and chains become graphite, so any other fragments can jam the face, and delay that by over 100 K. Growth counts as self-limited at 550 °C in RPBE, though it's unlimited at a lower temperature. Only thresholds tell the two apart, so it may still rise in step with the dose. At 200 °C in rev-vdW-DF2, where no growth is given, Ni starts to deposit within 200 more cycles, though perhaps not as the pure film. A functional was run so long at one temperature at most, so growth may start late at others too. At 225 to 250 °C in rev-vdW-DF2; 225 to 250 and 400 °C in optB88-vdW the cycles don't settle, but swing, and their mean is given. Such swings need the model's uniform layer, and may not be real. In rev-vdW-DF2 at 225 to 275 and 325 to 400 °C a dose converts or removes nearly all of the main solid in the one layer within reach, so with a deeper reach it might go on. Near or below the simulated amounts of O*, DFT's layers rebuild the face or react, so their saturation is unsure, and a real face may go on reacting."}, {"member": "Al(N(CH3)2)3 and then H2", "note": "None up to 923 K in rev-vdW-DF2, r²SCAN+rVV10 and optB88-vdW. The cycles already deposit from 823 K in rev-vdW-DF2 (solid Al2O3), 798 K in r²SCAN+rVV10 (solid Al2O3) and 873 K in optB88-vdW (solid Al2O3), and only the favouring of that solid keeps this from counting. How much of it would form wasn't calculated. Any metal from the precursor by itself grows at this compound face's rates, though it would soon cover the face, so such growth may be false. As the precursor lands, a ligand already lets go of much of its hold on the metal, so its binding includes that, and its first barriers aren't those of the whole molecule. Whether a search finds such a form is partly chance, and can make similar precursors' binding differ by over 2 eV. The precursor's carbon has no sink in the model's main runs, so any that stays shuts the face, and limits the growth by assumption. A lack of deposition by the precursor alone, or a window's upper end, is therefore no sign that it's stable. In the other limit, if its carbon can also become graphite with no barrier, which may be too easy, the precursor alone first goes on depositing at 225 °C in rev-vdW-DF2. Only bare C atoms and chains become graphite, so any other fragments can jam the face, and delay that by over 100 K. Growth counts as self-limited at 325 to 375 and 525 to 650 °C in rev-vdW-DF2; 600 to 650 °C in r²SCAN+rVV10; 550 to 650 °C in optB88-vdW, though it's unlimited at a lower temperature. Only thresholds tell the two apart, so it may still rise in step with the dose. At 125 °C in RPBE the cycles don't settle, but swing, and their mean is given. Such swings need the model's uniform layer, and may not be real. Near or below the simulated amounts of O*, DFT's layers rebuild the face or react, so their saturation is unsure, and a real face may go on reacting.", "RPBE": 398.0}, {"member": "AlCl3 and then H2", "note": "None up to 923 K in rev-vdW-DF2, r²SCAN+rVV10, optB88-vdW and RPBE. Any metal from the precursor by itself grows at this compound face's rates, though it would soon cover the face, so such growth may be false. As the precursor lands, a ligand already lets go of much of its hold on the metal, so its binding includes that, and its first barriers aren't those of the whole molecule. Whether a search finds such a form is partly chance, and can make similar precursors' binding differ by over 2 eV. The precursor's carbon has no sink in the model's main runs, so any that stays shuts the face, and limits the growth by assumption. A lack of deposition by the precursor alone, or a window's upper end, is therefore no sign that it's stable. In the other limit, if its carbon can also become graphite with no barrier, which may be too easy, the precursor alone first goes on depositing at 225 °C in rev-vdW-DF2. Only bare C atoms and chains become graphite, so any other fragments can jam the face, and delay that by over 100 K. Growth counts as self-limited at 275 to 375 and 550 to 650 °C in rev-vdW-DF2; 550 to 625 °C in RPBE, though it's unlimited at a lower temperature. Only thresholds tell the two apart, so it may still rise in step with the dose. Near or below the simulated amounts of O*, DFT's layers rebuild the face or react, so their saturation is unsure, and a real face may go on reacting."}, {"member": "AlH(CH3)2", "note": "None up to 923 K in optB88-vdW and RPBE. Perhaps lower in rev-vdW-DF2. With shared crowding, 348 K. At 50 °C rev-vdW-DF2 favours solid Al2O3 after Ni(dmap)2, by 0.26 eV an atom. The model keeps such atoms on top, for another dose to remove, so a real film may be less pure, or that solid. Any metal from the precursor by itself grows at this compound face's rates, though it would soon cover the face, so such growth may be false. As the precursor lands, a ligand already lets go of much of its hold on the metal, so its binding includes that, and its first barriers aren't those of the whole molecule. Whether a search finds such a form is partly chance, and can make similar precursors' binding differ by over 2 eV. The precursor's carbon has no sink in the model's main runs, so any that stays shuts the face, and limits the growth by assumption. A lack of deposition by the precursor alone, or a window's upper end, is therefore no sign that it's stable. In the other limit, if its carbon can also become graphite with no barrier, which may be too easy, the precursor alone first goes on depositing at 225 °C in rev-vdW-DF2. Only bare C atoms and chains become graphite, so any other fragments can jam the face, and delay that by over 100 K. In rev-vdW-DF2 at 50 to 125 and 250 to 400 °C a dose converts or removes nearly all of the main solid in the one layer within reach, so with a deeper reach it might go on. Near or below the simulated amounts of O*, DFT's layers rebuild the face or react, so their saturation is unsure, and a real face may go on reacting.", "rev-vdW-DF2": 323.0, "r²SCAN+rVV10": 373.0}, {"member": "AlH3(N(CH3)3)", "note": "None up to 923 K in rev-vdW-DF2, r²SCAN+rVV10, optB88-vdW and RPBE. The cycles already deposit from 348 K in r²SCAN+rVV10 (solid Al2O3), and only the favouring of that solid keeps this from counting. How much of it would form wasn't calculated. Any metal from the precursor by itself grows at this compound face's rates, though it would soon cover the face, so such growth may be false. As the precursor lands, a ligand already lets go of much of its hold on the metal, so its binding includes that, and its first barriers aren't those of the whole molecule. Whether a search finds such a form is partly chance, and can make similar precursors' binding differ by over 2 eV. The precursor's carbon has no sink in the model's main runs, so any that stays shuts the face, and limits the growth by assumption. A lack of deposition by the precursor alone, or a window's upper end, is therefore no sign that it's stable. In the other limit, if its carbon can also become graphite with no barrier, which may be too easy, the precursor alone first goes on depositing at 225 °C in rev-vdW-DF2. Only bare C atoms and chains become graphite, so any other fragments can jam the face, and delay that by over 100 K. In rev-vdW-DF2 at 50 °C a dose converts or removes nearly all of the main solid in the one layer within reach, so with a deeper reach it might go on. Near or below the simulated amounts of O*, DFT's layers rebuild the face or react, so their saturation is unsure, and a real face may go on reacting."}, {"member": "AlI3 and then H2", "note": "None up to 923 K in rev-vdW-DF2, r²SCAN+rVV10, optB88-vdW and RPBE. Any metal from the precursor by itself grows at this compound face's rates, though it would soon cover the face, so such growth may be false. As the precursor lands, a ligand already lets go of much of its hold on the metal, so its binding includes that, and its first barriers aren't those of the whole molecule. Whether a search finds such a form is partly chance, and can make similar precursors' binding differ by over 2 eV. The precursor's carbon has no sink in the model's main runs, so any that stays shuts the face, and limits the growth by assumption. A lack of deposition by the precursor alone, or a window's upper end, is therefore no sign that it's stable. In the other limit, if its carbon can also become graphite with no barrier, which may be too easy, the precursor alone first goes on depositing at 225 °C in rev-vdW-DF2. Only bare C atoms and chains become graphite, so any other fragments can jam the face, and delay that by over 100 K. Growth counts as self-limited at 275 to 375, 425 and 500 to 650 °C in rev-vdW-DF2; 575 to 650 °C in r²SCAN+rVV10; 625 to 650 °C in optB88-vdW, though it's unlimited at a lower temperature. Only thresholds tell the two apart, so it may still rise in step with the dose. Near or below the simulated amounts of O*, DFT's layers rebuild the face or react, so their saturation is unsure, and a real face may go on reacting."}]}, {"quantity": "the width of the film's window of self-limited growth up to 400 °C, in K (25 for each temperature in it)", "methods_and_checks": ["Our own mean-field simulations of thermal ALD on one face of the film, every 25 °C from 50 to 650 °C, with rate constants from plane-wave DFT: rev-vdW-DF2's structures and vibrations, and each functional's single points. Doses are 10 Pa of the precursor for 2 s and 100 Pa of each co-reactant for 10 s. optB88-vdW is close kin to rev-vdW-DF2, and RPBE has no dispersion, which can give a molecule a false barrier to landing. The model has only the film's own surface and buries free carbon only where a quantity says so, so it can miss the decomposition that ends a real window. It assumes that by-products never return, so that an uphill cycle can run, that a dose of Si or B limits itself, and that just one layer of a compound film can react in a cycle, and mixes freely. It also assumes that H and a co-reactant's own species don't crowd the precursor's, though in DFT's layers they do. Many windows rest on that, so a note gives rev-vdW-DF2's value with shared crowding where it differs. Each cycle has its own list of steps, whose choice can change a carbon-bearing precursor's growth hundreds of times, and decide whether there is any. A full layer can jam, since a step's products need their whole size in it, which can give a false lack of growth. Growth can be very sensitive to those sizes: making one residue 7% smaller cut one cycle's a hundredfold, and giving fragments that differ only in H their own sizes, in place of one, moved some onsets by over 200 K, in several functionals alike. Growth counts as the film's where it's near its composition, the precursor doesn't go on depositing with its residues, and no one foreign solid stays favoured, with over one atom a nm² of its foreign elements on the face, through all the doses (in unlimited growth, the precursor's) of the last cycle, or of most of the last ones where they swing. One usually is after some dose, so a real film may be impure. Growth doesn't count as self-limited where a longer dose of the precursor, or of a co-reactant with Al or Zn, was found to raise the deposit steeply, to several layers. All four functionals put every checked deposition from a halide, a carbonyl or RuO4 too far uphill, by about half of its enthalpy's mean size, so a lack of growth, or etching, may be false even where they agree. This model missed our pass mark against published processes (70% of each outcome right, and temperatures within 50 K, better than guessing their median and 75% in order). So did an earlier version, whose cases guided its changes. It ran at its own doses, on flat faces, and is fitted to no case, but wasn't built blind to any. Growth counted, self-limited or not, at any temperature that the paper tried, unless one foreign solid stayed favoured. The figures are rev-vdW-DF2's. Its new cases are too few for a pass. Of 6 processes that grew the metal, it grew it in 3, but all of those are just old cases with one more dose. In 6 that grew an oxide or a nitride, it grew no metal, but nothing else either. For 7 precursors, its temperatures of decomposition were a mean 219 K from the published ones (42% of the absolute temperature; +162 K with its sign), or 120 K (23%; +40 K) if their carbon can become graphite, against 85 K for guessing their median. Many of the published ones are only upper bounds, and one is disputed. On the old cases, which are no test of the changes, it grew the metal in 19 of the 24 that did (RPBE in 4, and rev-vdW-DF2 in 2 if every adsorbate crowds every other), and wrongly in 3 of the 11 that didn't. It was off by 78 K (16%; +58 K) in 18 lowest reported temperatures of growth, against 47 K for guessing, and by 267 K (50%; +255 K) in 8 of decomposition, or 126 K (24%; +37 K) with graphite, against 86 K. Temperatures outside 50 to 650 °C count as those ends, and without graphite 9 of the 15 precursors didn't decompose below 650 °C. Most of the processes that grew the metal burn the ligands of Ru, Rh or Ir, and none confirms the model's growth from a chloride, or of a silicide or an aluminide. The model also missed our pass mark on published processes for Co, Cu, Ni, Pt, W and four nitrides, with no silicide or aluminide among them. They were listed beforehand, but the model was then changed after runs on closely related cycles, and a few weren't calculated. In rev-vdW-DF2 it grew the metal in 13 of 15 that did (7 if every adsorbate crowds every other, and 4 in RPBE), though two of those were only a Cu precursor's own decomposition. The count stayed at 13 until more of nitrogen's steps were added, which made it 14, but that came after these results had been seen, so the gain is no test. It grew the metal in just 2 of 12 more that had been set aside as poorer tests. It grew a conducting nitride in 2 of 10 that did, and only from 450 °C. Of 28 that gave an oxide, another nitride or nothing, it wrongly grew the conductor in 11 (4 with that crowding), and nothing in 14. With O₂ or O₃ as the only co-reactant, all 12 processes of Co, Cu, Ni and W really gave oxides, but it gave the metal in 7. It was off by a mean 122 K (23% of the absolute temperature; +89 K with its sign) in 11 lowest reported temperatures of growth, most of all on the nitrides, against 79 K for guessing their median. In 11 temperatures of decomposition, many only bounds and none on Cu or Ni, it was off by 264 K (51%; +264 K), or 135 K (26%; +84 K) with graphite, against 66 K. Those figures count as 650 °C the 2 that didn't grow below that, and the 7 that didn't decompose (1 with graphite)."], "members": [{"member": "Al(C2H5)3", "note": "Any metal from the precursor by itself grows at this compound face's rates, though it would soon cover the face, so such growth may be false. As the precursor lands, a ligand already lets go of much of its hold on the metal, so its binding includes that, and its first barriers aren't those of the whole molecule. Whether a search finds such a form is partly chance, and can make similar precursors' binding differ by over 2 eV. The precursor's carbon has no sink in the model's main runs, so any that stays shuts the face, and limits the growth by assumption. A lack of deposition by the precursor alone, or a window's upper end, is therefore no sign that it's stable. In the other limit, if its carbon can also become graphite with no barrier, which may be too easy, the precursor alone first goes on depositing at 225 °C in rev-vdW-DF2. Only bare C atoms and chains become graphite, so any other fragments can jam the face, and delay that by over 100 K. At 125 °C in RPBE, where no growth is given, Ni starts to deposit within 200 more cycles, though perhaps not as the pure film. A functional was run so long at one temperature at most, so growth may start late at others too. In rev-vdW-DF2 at 150 to 200 and 400 °C a dose converts or removes nearly all of the main solid in the one layer within reach, so with a deeper reach it might go on. Near or below the simulated amounts of O*, DFT's layers rebuild the face or react, so their saturation is unsure, and a real face may go on reacting.", "rev-vdW-DF2": 0.0, "r²SCAN+rVV10": 0.0, "optB88-vdW": 0.0, "RPBE": 0.0}, {"member": "Al(CH3)2Cl and then H2", "note": "Any metal from the precursor by itself grows at this compound face's rates, though it would soon cover the face, so such growth may be false. As the precursor lands, a ligand already lets go of much of its hold on the metal, so its binding includes that, and its first barriers aren't those of the whole molecule. Whether a search finds such a form is partly chance, and can make similar precursors' binding differ by over 2 eV. The precursor's carbon has no sink in the model's main runs, so any that stays shuts the face, and limits the growth by assumption. A lack of deposition by the precursor alone, or a window's upper end, is therefore no sign that it's stable. In the other limit, if its carbon can also become graphite with no barrier, which may be too easy, the precursor alone first goes on depositing at 225 °C in rev-vdW-DF2. Only bare C atoms and chains become graphite, so any other fragments can jam the face, and delay that by over 100 K. In rev-vdW-DF2 at 225 to 325 and 400 °C a dose converts or removes nearly all of the main solid in the one layer within reach, so with a deeper reach it might go on. Near or below the simulated amounts of O*, DFT's layers rebuild the face or react, so their saturation is unsure, and a real face may go on reacting.", "rev-vdW-DF2": 0.0, "r²SCAN+rVV10": 0.0, "optB88-vdW": 0.0, "RPBE": 0.0}, {"member": "Al(CH3)3", "note": "Any metal from the precursor by itself grows at this compound face's rates, though it would soon cover the face, so such growth may be false. As the precursor lands, a ligand already lets go of much of its hold on the metal, so its binding includes that, and its first barriers aren't those of the whole molecule. Whether a search finds such a form is partly chance, and can make similar precursors' binding differ by over 2 eV. The precursor's carbon has no sink in the model's main runs, so any that stays shuts the face, and limits the growth by assumption. A lack of deposition by the precursor alone, or a window's upper end, is therefore no sign that it's stable. In the other limit, if its carbon can also become graphite with no barrier, which may be too easy, the precursor alone first goes on depositing at 225 °C in rev-vdW-DF2. Only bare C atoms and chains become graphite, so any other fragments can jam the face, and delay that by over 100 K. At 100 °C in RPBE, where no growth is given, Ni starts to deposit within 200 more cycles, though perhaps not as the pure film. A functional was run so long at one temperature at most, so growth may start late at others too. At 225 °C in rev-vdW-DF2 the cycles don't settle, but swing, and their mean is given. Such swings need the model's uniform layer, and may not be real. Near or below the simulated amounts of C* and O*, DFT's layers rebuild the face or react, so their saturation is unsure, and a real face may go on reacting.", "rev-vdW-DF2": 0.0, "r²SCAN+rVV10": 0.0, "optB88-vdW": 0.0, "RPBE": 0.0}, {"member": "Al(CH3)3 and then H2", "note": "Any metal from the precursor by itself grows at this compound face's rates, though it would soon cover the face, so such growth may be false. As the precursor lands, a ligand already lets go of much of its hold on the metal, so its binding includes that, and its first barriers aren't those of the whole molecule. Whether a search finds such a form is partly chance, and can make similar precursors' binding differ by over 2 eV. The precursor's carbon has no sink in the model's main runs, so any that stays shuts the face, and limits the growth by assumption. A lack of deposition by the precursor alone, or a window's upper end, is therefore no sign that it's stable. In the other limit, if its carbon can also become graphite with no barrier, which may be too easy, the precursor alone first goes on depositing at 225 °C in rev-vdW-DF2. Only bare C atoms and chains become graphite, so any other fragments can jam the face, and delay that by over 100 K. Growth counts as self-limited at 275 to 350 °C in rev-vdW-DF2, though it's unlimited at a lower temperature. Only thresholds tell the two apart, so it may still rise in step with the dose. At 100 °C in RPBE the cycles don't settle, but swing, and their mean is given. Such swings need the model's uniform layer, and may not be real. In rev-vdW-DF2 at 275 to 350 and 400 °C a dose converts or removes nearly all of the main solid in the one layer within reach, so with a deeper reach it might go on. Near or below the simulated amounts of O*, DFT's layers rebuild the face or react, so their saturation is unsure, and a real face may go on reacting.", "rev-vdW-DF2": 0.0, "r²SCAN+rVV10": 0.0, "optB88-vdW": 0.0, "RPBE": 0.0}, {"member": "Al(CH3CH(CH2)CH3)3", "note": "Any metal from the precursor by itself grows at this compound face's rates, though it would soon cover the face, so such growth may be false. As the precursor lands, a ligand already lets go of much of its hold on the metal, so its binding includes that, and its first barriers aren't those of the whole molecule. Whether a search finds such a form is partly chance, and can make similar precursors' binding differ by over 2 eV. The precursor's carbon has no sink in the model's main runs, so any that stays shuts the face, and limits the growth by assumption. A lack of deposition by the precursor alone, or a window's upper end, is therefore no sign that it's stable. In the other limit, if its carbon can also become graphite with no barrier, which may be too easy, the precursor alone first goes on depositing at 225 °C in rev-vdW-DF2. Only bare C atoms and chains become graphite, so any other fragments can jam the face, and delay that by over 100 K. Growth counts as self-limited at 550 °C in RPBE, though it's unlimited at a lower temperature. Only thresholds tell the two apart, so it may still rise in step with the dose. At 200 °C in rev-vdW-DF2, where no growth is given, Ni starts to deposit within 200 more cycles, though perhaps not as the pure film. A functional was run so long at one temperature at most, so growth may start late at others too. At 225 to 250 °C in rev-vdW-DF2; 225 to 250 and 400 °C in optB88-vdW the cycles don't settle, but swing, and their mean is given. Such swings need the model's uniform layer, and may not be real. In rev-vdW-DF2 at 225 to 275 and 325 to 400 °C a dose converts or removes nearly all of the main solid in the one layer within reach, so with a deeper reach it might go on. Near or below the simulated amounts of O*, DFT's layers rebuild the face or react, so their saturation is unsure, and a real face may go on reacting.", "rev-vdW-DF2": 0.0, "r²SCAN+rVV10": 0.0, "optB88-vdW": 0.0, "RPBE": 0.0}, {"member": "Al(N(CH3)2)3 and then H2", "note": "Any metal from the precursor by itself grows at this compound face's rates, though it would soon cover the face, so such growth may be false. As the precursor lands, a ligand already lets go of much of its hold on the metal, so its binding includes that, and its first barriers aren't those of the whole molecule. Whether a search finds such a form is partly chance, and can make similar precursors' binding differ by over 2 eV. The precursor's carbon has no sink in the model's main runs, so any that stays shuts the face, and limits the growth by assumption. A lack of deposition by the precursor alone, or a window's upper end, is therefore no sign that it's stable. In the other limit, if its carbon can also become graphite with no barrier, which may be too easy, the precursor alone first goes on depositing at 225 °C in rev-vdW-DF2. Only bare C atoms and chains become graphite, so any other fragments can jam the face, and delay that by over 100 K. Growth counts as self-limited at 325 to 375 and 525 to 650 °C in rev-vdW-DF2; 600 to 650 °C in r²SCAN+rVV10; 550 to 650 °C in optB88-vdW, though it's unlimited at a lower temperature. Only thresholds tell the two apart, so it may still rise in step with the dose. At 125 °C in RPBE the cycles don't settle, but swing, and their mean is given. Such swings need the model's uniform layer, and may not be real. Near or below the simulated amounts of O*, DFT's layers rebuild the face or react, so their saturation is unsure, and a real face may go on reacting.", "rev-vdW-DF2": 0.0, "r²SCAN+rVV10": 0.0, "optB88-vdW": 0.0, "RPBE": 25.0}, {"member": "AlCl3 and then H2", "note": "Any metal from the precursor by itself grows at this compound face's rates, though it would soon cover the face, so such growth may be false. As the precursor lands, a ligand already lets go of much of its hold on the metal, so its binding includes that, and its first barriers aren't those of the whole molecule. Whether a search finds such a form is partly chance, and can make similar precursors' binding differ by over 2 eV. The precursor's carbon has no sink in the model's main runs, so any that stays shuts the face, and limits the growth by assumption. A lack of deposition by the precursor alone, or a window's upper end, is therefore no sign that it's stable. In the other limit, if its carbon can also become graphite with no barrier, which may be too easy, the precursor alone first goes on depositing at 225 °C in rev-vdW-DF2. Only bare C atoms and chains become graphite, so any other fragments can jam the face, and delay that by over 100 K. Growth counts as self-limited at 275 to 375 and 550 to 650 °C in rev-vdW-DF2; 550 to 625 °C in RPBE, though it's unlimited at a lower temperature. Only thresholds tell the two apart, so it may still rise in step with the dose. Near or below the simulated amounts of O*, DFT's layers rebuild the face or react, so their saturation is unsure, and a real face may go on reacting.", "rev-vdW-DF2": 0.0, "r²SCAN+rVV10": 0.0, "optB88-vdW": 0.0, "RPBE": 0.0}, {"member": "AlH(CH3)2", "note": "With shared crowding, 25 K. Any metal from the precursor by itself grows at this compound face's rates, though it would soon cover the face, so such growth may be false. As the precursor lands, a ligand already lets go of much of its hold on the metal, so its binding includes that, and its first barriers aren't those of the whole molecule. Whether a search finds such a form is partly chance, and can make similar precursors' binding differ by over 2 eV. The precursor's carbon has no sink in the model's main runs, so any that stays shuts the face, and limits the growth by assumption. A lack of deposition by the precursor alone, or a window's upper end, is therefore no sign that it's stable. In the other limit, if its carbon can also become graphite with no barrier, which may be too easy, the precursor alone first goes on depositing at 225 °C in rev-vdW-DF2. Only bare C atoms and chains become graphite, so any other fragments can jam the face, and delay that by over 100 K. In rev-vdW-DF2 at 50 to 125 and 250 to 400 °C a dose converts or removes nearly all of the main solid in the one layer within reach, so with a deeper reach it might go on. Near or below the simulated amounts of O*, DFT's layers rebuild the face or react, so their saturation is unsure, and a real face may go on reacting.", "rev-vdW-DF2": 0.0, "r²SCAN+rVV10": 0.0, "optB88-vdW": 0.0, "RPBE": 0.0}, {"member": "AlH3(N(CH3)3)", "note": "Any metal from the precursor by itself grows at this compound face's rates, though it would soon cover the face, so such growth may be false. As the precursor lands, a ligand already lets go of much of its hold on the metal, so its binding includes that, and its first barriers aren't those of the whole molecule. Whether a search finds such a form is partly chance, and can make similar precursors' binding differ by over 2 eV. The precursor's carbon has no sink in the model's main runs, so any that stays shuts the face, and limits the growth by assumption. A lack of deposition by the precursor alone, or a window's upper end, is therefore no sign that it's stable. In the other limit, if its carbon can also become graphite with no barrier, which may be too easy, the precursor alone first goes on depositing at 225 °C in rev-vdW-DF2. Only bare C atoms and chains become graphite, so any other fragments can jam the face, and delay that by over 100 K. In rev-vdW-DF2 at 50 °C a dose converts or removes nearly all of the main solid in the one layer within reach, so with a deeper reach it might go on. Near or below the simulated amounts of O*, DFT's layers rebuild the face or react, so their saturation is unsure, and a real face may go on reacting.", "rev-vdW-DF2": 0.0, "r²SCAN+rVV10": 0.0, "optB88-vdW": 0.0, "RPBE": 0.0}, {"member": "AlI3 and then H2", "note": "Any metal from the precursor by itself grows at this compound face's rates, though it would soon cover the face, so such growth may be false. As the precursor lands, a ligand already lets go of much of its hold on the metal, so its binding includes that, and its first barriers aren't those of the whole molecule. Whether a search finds such a form is partly chance, and can make similar precursors' binding differ by over 2 eV. The precursor's carbon has no sink in the model's main runs, so any that stays shuts the face, and limits the growth by assumption. A lack of deposition by the precursor alone, or a window's upper end, is therefore no sign that it's stable. In the other limit, if its carbon can also become graphite with no barrier, which may be too easy, the precursor alone first goes on depositing at 225 °C in rev-vdW-DF2. Only bare C atoms and chains become graphite, so any other fragments can jam the face, and delay that by over 100 K. Growth counts as self-limited at 275 to 375, 425 and 500 to 650 °C in rev-vdW-DF2; 575 to 650 °C in r²SCAN+rVV10; 625 to 650 °C in optB88-vdW, though it's unlimited at a lower temperature. Only thresholds tell the two apart, so it may still rise in step with the dose. Near or below the simulated amounts of O*, DFT's layers rebuild the face or react, so their saturation is unsure, and a real face may go on reacting.", "rev-vdW-DF2": 0.0, "r²SCAN+rVV10": 0.0, "optB88-vdW": 0.0, "RPBE": 0.0}], "agreement": {"margin": 25.0, "all methods but RPBE": {"on_each_member's_sign": {"agree": 0, "disagree": 0, "too_close_to_tell": 10}, "on_each_pair's_order": {"agree": 0, "disagree": 0, "too_close_to_tell": 45}}, "all methods": {"on_each_member's_sign": {"agree": 0, "disagree": 0, "too_close_to_tell": 10}, "on_each_pair's_order": {"agree": 0, "disagree": 0, "too_close_to_tell": 45}}, "r²SCAN+rVV10 against rev-vdW-DF2": {"on_each_member's_sign": {"agree": 0, "disagree": 0, "too_close_to_tell": 10}, "on_each_pair's_order": {"agree": 0, "disagree": 0, "too_close_to_tell": 45}, "mean_difference": 0.0, "mean_absolute_difference_as_percent_of_the_mean_size": null, "mean_absolute_difference_in_changes_between_members_as_percent_of_their_mean_size": null}, "optB88-vdW against rev-vdW-DF2": {"on_each_member's_sign": {"agree": 0, "disagree": 0, "too_close_to_tell": 10}, "on_each_pair's_order": {"agree": 0, "disagree": 0, "too_close_to_tell": 45}, "mean_difference": 0.0, "mean_absolute_difference_as_percent_of_the_mean_size": null, "mean_absolute_difference_in_changes_between_members_as_percent_of_their_mean_size": null}, "RPBE against rev-vdW-DF2": {"on_each_member's_sign": {"agree": 0, "disagree": 0, "too_close_to_tell": 10}, "on_each_pair's_order": {"agree": 0, "disagree": 0, "too_close_to_tell": 45}, "mean_difference": 2.5, "mean_absolute_difference_as_percent_of_the_mean_size": null, "mean_absolute_difference_in_changes_between_members_as_percent_of_their_mean_size": null}}}]}